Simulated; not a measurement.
{"formula": "GdRhPt", "space_group": "Imma", "property": "magnetic ground state among collinear orders", "method": {"name": "r²SCAN", "program": "dft", "known_error": "On compounds whose moments are Gd's in our tests, it told rightly whether a magnet has a net moment or is an antiferromagnet in 74 of 88, and gave a net moment to 14 of the 68 antiferromagnets. Its competing phases and elements may have used any of our builds. Put on one zero, their energies agreed within 0.13 meV per atom in nine of ten, but about one magnetic run in fifty ended in another state."}, "notes": ["The moments are spins alone, and a site's is that within a sphere whose radius is about 0.4 of its atom's shortest bond.", "The values with spin–orbit coupling rest on a further run, with no atom moved and the spins started along c. All the others leave it out.", "The polarisation is averaged over about 0.1 eV.", "r²SCAN can choose the wrong magnetic order in a metal."], "caution": "Some of these results are doubtful; see the notes after them.", "structure": {"cell": {"a": 5.371, "b": 5.368, "c": 7.607}, "sites": [["Gd", "4e", 0, 0.25, 0.6261], ["Rh", "4a", 0, 0, 0], ["Pt", "4c", 0.25, 0.25, 0.25]], "relaxed_in": "r²SCAN", "starting_structure": "a guess, made by putting other elements into another crystal's structure, and relaxing or resizing it with learned potentials"}, "values": {"magnetic_order": "ferromagnetic", "kind_of_order_is_decided_in_this_method": true, "net_moment_μB_per_formula_unit": 7.2, "magnetisation_T": 1.53, "site_moments_μB": {"Gd": 7.14, "Rh": -0.11, "Pt": -0.04}, "spin_polarisation_at_fermi_level_percent": 16, "with_spin_orbit": {"sizes_of_spin_moments_μB": {"Gd": 7.11}, "net_spin_moment_μB_per_formula_unit": 7.18}, "without_it_on_the_same_k_points": {"sizes_of_spin_moments_μB": {"Gd": 7.14}, "net_spin_moment_μB_per_formula_unit": 7.23}, "list_of_orders": [{"order": "parallel spins", "energy_meV_per_magnetic_atom": 0}, {"order": "spins opposed in all of the Gd–Gd pairs at 3.28 Å, half at 3.30 Å and none at 6.32 Å", "energy_meV_per_magnetic_atom": 11.7}, {"order": "spins opposed in none of the Gd–Gd pairs at 3.28 Å, half at 3.30 Å and none at 6.32 Å", "energy_meV_per_magnetic_atom": 12.5}, {"order": "spins opposed in half of the Gd–Gd pairs at 3.28 Å, all at 3.30 Å and half at 6.32 Å", "energy_meV_per_magnetic_atom": 12.6}]}, "ground_state": {"method": "r²SCAN", "program": "dft", "energy_above_hull_meV_per_atom": 1}, "notes_on_the_results": {"notes": ["By their coarse meshes of k-points, the list's energies can be several meV off.", "This is the lowest state found from 11 collinear starts. The list's distances and energies, per Gd, are from rougher runs with fewer k-points, on the structure relaxed from parallel spins. With the full k-points, and relaxed only where that promised a gain, the best other state lies 13.9 meV per Gd higher. The list leaves out further states, from +14.8 up."]}}